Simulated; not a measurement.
{"formula": "Y4RhInGe4", "space_group": "C2/m", "property": "Bader charges", "method": {"name": "r²SCAN, with Bader's analysis of the density", "program": "our DFT code", "known_error": "In our tests on over 100 crystals, our DFT code's and VASP's mean charges of an element differed by 0.01 e in the median, and by about 0.3 e at most, in perchlorates, where our DFT code's match a calculation with all the electrons."}, "notes": ["Sites are numbered by element in the order of the structure's list, and are given only where an element's atoms differ by 0.05 e or more.", "A Bader charge is not an oxidation state: in a salt it's usually smaller, and in an alloy it also counts how the atoms share the space.", "Our own script averages the atoms' charges, and gives any maximum of the density on a bond between two like atoms of a non-metal or metalloid to those atoms.", "Electrons between the atoms, as in an electride, count as an atom's unless the density has a maximum there."], "structure": {"cell": {"a": 20.307, "b": 4.252, "c": 10.306, "beta": 105.05}, "sites": [["Y", "4i", 0.2782, 0, 0.1563], ["Y", "4i", 0.3711, 0, 0.5075], ["Y", "4i", 0.373, 0, 0.8605], ["Y", "4i", 0.4579, 0, 0.2269], ["Rh", "4i", 0.2408, 0, 0.6055], ["In", "2a", 0, 0, 0], ["In", "2c", 0, 0, 0.5], ["Ge", "4i", 0.063, 0, 0.2817], ["Ge", "4i", 0.1337, 0, 0.6903], ["Ge", "4i", 0.1456, 0, 0.9518], ["Ge", "4i", 0.1956, 0, 0.3502]], "relaxed_in": "r²SCAN", "starting_structure": "a guess, made by putting other elements into another crystal's structure, and relaxing or resizing it with learned potentials"}, "values": {"mean_charges_e": {"Y": 1.59, "Rh": -1.03, "In": -0.45, "Ge": -1.22}, "charges_of_unlike_sites_e": {"Y1": 1.57, "Y2": 1.63, "Y3": 1.59, "Y4": 1.59, "In1": -0.51, "In2": -0.4, "Ge1": -1.45, "Ge2": -1.22, "Ge3": -1.7, "Ge4": -0.52}, "mean_basin_volumes_Å3": {"Y": 16.4, "Rh": 21.5, "In": 27.9, "Ge": 25.0}}, "ground_state": {"method": "r²SCAN", "program": "our DFT code", "energy_above_hull_meV_per_atom": 0, "magnetic_order": "none"}, "run_times": {"this_property": ["Our DFT code, r²SCAN single point with Bader charges (20 atoms, 225 k-points): 39 s on 16 vCPUs (Intel Xeon)."]}}